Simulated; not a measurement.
{"material": "R-3c LaAlO₃(11-20) on I-43d Bi₄Si₃O₁₂(110)", "family": "junctions of semiconductors and insulators", "design": {"substrate": "Bi4Si3O12", "film": "LaAlO3", "fit": 1}, "method": "One abrupt interface between two stoichiometric slabs in vacuum, at 0 K, with the film strained to the substrate. Indices are on the axes of each space group's standard setting. Each crystal was relaxed beforehand in r²SCAN+rVV10 in VASP. The learned potential PET-MAD ranked its faces and endings, and with D3 chose the arrangement, and but for magnetic metals and some other magnets set the film's thinning and inner displacements and each slab's far face, which DFT holds as they are. r²SCAN+rVV10 in our DFT code (PAW, 480 eV, dipole correction) relaxed up to 6 Å on each side of the interface, and the same atoms of each slab alone, for up to three pairs of endings. The values are those of the pair with the highest work of separation less the cost of its two cuts, which is the potential's less what the bare slabs gain in DFT. Band edges are those of the unstrained bulk crystals in HSE06, plus any spin–orbit shift, lined up by the atoms' potentials in each slab's middle, and followed to the interface along any field there. The spin–orbit shifts of Bi₄Si₃O₁₂ are HSE06's own, on that build. They're how far the whole zone's edges move, against the mean potential, when the coupling is turned on. The spin–orbit shifts of LaAlO₃ are from r²SCAN in VASP. For LaAlO₃, VASP's first run ended with a residual of over 0.02 in its density, so the shifts are a second's, which left the kinetic energy's density unmixed.", "check_against_measurements": {"summary": "The valence offsets were compared with published measurements on 103 pairs, whatever face was measured, and the conduction offsets on 40, many of them derived from measured gaps. They were 0.91 and 0.93 eV off (root mean square). Half of the valence offsets were within 0.38 eV, but 19 missed by over 1 eV, and the worst by 3.9 eV. Sorted afterwards, those with a face that is said to be made neutral by a partly filled plane, or with a warning of a field, did no better than predicting no change, and those with a gap of over 6 eV were about 1.2 eV off. The work and the dipole are unchecked. About a fifth of the library was added after this comparison: most of its magnets, ordered alloys and semimetals, every crystal of over 24 atoms, and those with Pr, Nd or a noble gas.", "properties": {"valence offset": {"bar": "missed, with a mean error in a change of 0.92 eV, against a bar of 0.35 and 1.76 for predicting no change", "least_change_taken_as_resolved": "0.95 eV"}, "conduction offset": {"bar": "missed, with a mean error in a change of 0.70 eV, against a bar of 0.35 and 1.42 for predicting no change", "least_change_taken_as_resolved": "0.95 eV"}}}, "warnings": ["Only those faces of Bi₄Si₃O₁₂ that have small cells were tried, so it may have one of lower energy.", "Nothing tests how far the two crystals would react in time, or whether this interface could be grown. Other faces, endings or oxygen contents can give very different values."], "caution": "Some of these results are doubtful; see the notes after them.", "substrate": {"formula": "Bi4Si3O12", "space_group": "I-43d", "lattice_lengths_A": [10.239, 10.239, 10.239], "face": "(110)", "cells_in_the_ending": 1, "outer_planes_before_relaxing": "O, Bi at 0.6 Å, O at 1.1 Å, BiSiO₂ at 1.7 Å (the cut goes through a plane of Bi₂, and leaves it partly filled, with Bi)", "on_the_relaxed_bare_face": "each element's outermost atom lies at a depth of 0.0 Å for O, 0.7 Å for Bi and 1.3 Å for Si", "hse06_gap_eV": 4.69, "r2scan_rvv10_gap_without_spin_orbit_coupling_eV": 4.54, "spin_orbit_coupling_included": true, "bare_ionisation_energy_eV": 7.23, "bare_electron_affinity_eV": 2.54}, "film": {"formula": "LaAlO3", "space_group": "R-3c", "lattice_lengths_A": [5.35, 5.35, 13.066], "face": "(11-20)", "cells_in_the_ending": 1, "outer_planes_before_relaxing": "O₂, La₂Al₂O at 1.4 Å, O at 1.6 Å, O₄ at 2.8 Å (the cut goes through a plane of O₄, and leaves it partly filled, with O₂)", "on_the_relaxed_bare_face": "each element's outermost atom lies at a depth of 0.0 Å for O, 0.9 Å for La and 1.1 Å for Al", "note": "The lattice lengths are the unstrained crystal's, and the bare levels the strained film's.", "hse06_gap_eV": 5.29, "r2scan_rvv10_gap_without_spin_orbit_coupling_eV": 4.34, "spin_orbit_coupling_included": true, "bare_ionisation_energy_eV": 7.77, "bare_electron_affinity_eV": 2.48}, "fit": "2 cells of LaAlO₃(11-20) on 1 of Bi₄Si₃O₁₂(110), with [1-100] along [1-1-1], in 74.1 Å² and 235 atoms; the film is strained by −4.0% and −4.3% in the plane and +2.4% along its normal", "values": {"valence_offset_eV": 0.27, "conduction_offset_eV": 0.87, "work_of_separation_J_per_m2": 1.27, "shortest_distance_across_A": 2.02, "interface_dipole_eV": 0.81, "alignment": "staggered (type II), with the lower conduction edge in Bi₄Si₃O₁₂ and the higher valence edge in LaAlO₃"}, "standard_errors": {}, "definitions": {"valence_offset_eV": "The film's valence edge less the substrate's.", "conduction_offset_eV": "The film's conduction edge less the substrate's.", "work_of_separation_J_per_m2": "The energy to part the interface into two relaxed slabs, with the film still strained.", "shortest_distance_across_A": "The shortest distance between an atom of the substrate and one of the film.", "interface_dipole_eV": "How far joining raises the film's levels against the substrate's, from where a common vacuum level puts them."}, "search": ["the learned potential PET-MAD, with D3's dispersion, relaxed 64 placings of 3 pairs of endings, and has a work of separation of 1.39 J/m² for this one", "Bi₄Si₃O₁₂ ends, before relaxing and in one cell of its face, in O, Bi at 0.6 Å, O at 1.1 Å, BiSiO₂ at 1.7 Å (the cut goes through a plane of Bi₂, and leaves it partly filled, with Bi)", "LaAlO₃ ends, before relaxing and in one cell of its face, in O₂, La₂Al₂O at 1.4 Å, O at 1.6 Å, O₄ at 2.8 Å (the cut goes through a plane of O₄, and leaves it partly filled, with O₂)"], "other_endings": ["in the same DFT with LaAlO₃ ending in O₂, La₂Al₂O at 1.2 Å, O at 1.4 Å, O₄ at 2.6 Å (the cut goes through a plane of O₄, and leaves it partly filled, with O₂), which ranks 0.20 J/m² behind: valence offset −0.07 eV, conduction offset +0.52 eV, dipole +0.53 eV and work of separation 0.98 J/m², with a bare ionisation energy of 7.83 eV for LaAlO₃ and Al–O nearest across (its joined cell's furthest atom, of O, moved 1.14 Å; less sure, for a rearranged bare slab and the start of a reaction or of mixing)", "in the same DFT with LaAlO₃ ending in another arrangement of the same planes, which ranks 0.23 J/m² behind: valence offset −0.09 eV, conduction offset +0.50 eV, dipole +0.55 eV and work of separation 0.99 J/m², with a bare ionisation energy of 7.87 eV for LaAlO₃ and Al–O nearest across (its joined cell's furthest atom, of O, moved 1.23 Å; less sure, for a rearranged joined cell, a rearranged bare slab and the start of a reaction or of mixing)"], "bonding": "shortest distance across 2.02 Å (Al–O, the film's atom first); contacts within 1.17 times their covalent radii and 0.7 Å of both atoms' shortest: Al–O 1.3 per nm² at 2.02 Å, O–Bi 4.0 per nm² at 2.21–2.48 Å, La–O 5.4 per nm² at 2.40–3.18 Å", "structure": {"cell_A": [[8.867, 0.0, 0.0], [-2.956, 8.36, 0.0], [0.0, 0.0, 51.84]], "symbols": "O Bi O Si O O Bi O O Si O O Bi O O Si O O Bi Bi O O Si O O Bi O O Si O O Bi O O Si O O Bi Bi O O Si O O Bi O O Si O O Bi O O Si O O Bi Bi O O Si O O Bi O O Si O O Bi O O Si O O Bi Bi O O Si O O Bi O O Si O O Bi O O Si O Bi O O O O La La Al Al O O O O O O La La Al Al O O O O O O La La Al Al O O O O O O La La Al Al O O O O O O La La Al Al O O O O O O La La Al Al O O O O O O La La Al Al O O O O O O La La Al Al O O O O O O La La Al Al O O O O O O La La Al Al O O O O O O La La Al Al O O O O O O La La Al Al O O O O O O La La Al Al O O O O O O La La Al Al O O O", "substrate_atoms": 95, "positions_from_the_learned_potential_A": [[-1.24, 4.66, 6.79], [5.41, 4.82, 7.5], [4.1, 3.22, 7.75], [-0.74, 3.81, 8.06], [-0.19, 2.3, 7.93], [6.65, 3.7, 8.83], [0.67, 7.05, 8.41], [4.18, 0.7, 8.66], [4.49, 8.1, 8.9], [3.81, 2.23, 9.0], [0.28, 4.7, 9.01], [2.23, 2.37, 9.44], [0.36, 1.0, 9.45], [4.86, 5.55, 9.59], [2.39, 6.4, 9.43], [3.93, 6.91, 9.81], [-0.51, 7.37, 10.12], [4.6, 2.64, 10.39], [6.09, 4.13, 10.98], [1.61, 4.24, 10.69], [0.07, 2.56, 11.19], [3.82, 7.35, 11.37], [-0.73, 6.8, 11.64], [6.55, 6.5, 11.85], [0.09, 5.42, 11.88], [4.89, 0.67, 11.91], [6.56, 2.07, 12.18], [4.52, 4.6, 12.43], [-0.73, 2.07, 12.57], [-0.2, 7.9, 12.72], [-0.2, 0.61, 12.99], [4.91, 6.95, 13.2], [2.12, 4.02, 13.24], [3.86, 2.05, 13.27], [3.69, 3.66, 13.47], [2.76, 8.21, 13.78], [-0.57, 3.07, 13.86], [0.48, 4.92, 14.37], [1.96, 0.74, 14.37], [-2.05, 7.25, 14.89], [4.24, 4.03, 14.96], [2.22, 7.84, 15.28], [2.38, 6.23, 15.47], [0.64, 8.2, 15.5], [6.39, 2.77, 15.54], [-1.68, 4.79, 15.75], [1.28, 3.72, 16.02], [-2.22, 6.27, 16.18], [6.04, 0.36, 16.34], [5.08, 6.29, 16.61], [3.43, 4.86, 16.82], [1.6, 1.25, 16.86], [8.03, 2.23, 16.89], [0.74, 2.61, 17.09], [5.34, 3.25, 17.4], [-1.35, 6.75, 17.48], [3.0, 0.0, 17.99], [7.43, 0.0, 17.99], [3.08, 6.75, 18.51], [0.91, 3.25, 18.58], [5.17, 2.61, 18.9], [3.6, 2.23, 19.09], [6.04, 1.25, 19.12], [-1.0, 4.86, 19.16], [0.64, 6.29, 19.37], [1.58, 0.38, 19.64], [2.21, 6.28, 19.78], [5.74, 3.69, 19.96], [2.73, 4.8, 20.2], [1.94, 2.74, 20.43], [5.14, 8.26, 20.7], [-2.13, 6.24, 20.38], [-2.15, 7.82, 20.74], [-0.18, 4.15, 21.12], [2.39, 7.27, 21.11], [6.5, 0.92, 21.72], [4.8, 4.98, 21.45], [3.71, 3.16, 22.09], [-1.46, 8.03, 22.19], [-0.76, 3.8, 22.6], [-0.56, 2.17, 22.84], [6.46, 3.97, 22.68], [0.7, 7.04, 22.62], [4.1, 0.73, 22.9], [4.15, 8.25, 23.56], [3.58, 2.21, 23.41], [-0.12, 4.71, 23.76], [2.08, 2.25, 24.02], [0.55, 0.75, 24.11], [4.42, 5.6, 23.69], [2.13, 6.73, 24.31], [3.75, 6.91, 24.4], [4.57, 2.67, 24.6], [5.79, 4.32, 24.86], [4.45, 7.05, 25.88], [6.0, 2.68, 45.05], [0.04, 0.63, 45.03], [5.53, 5.2, 44.3], [-1.95, 7.16, 44.09], [6.92, 0.9, 43.98], [6.79, 3.9, 43.92], [3.89, 5.96, 43.91], [2.56, 7.27, 44.07], [4.75, 7.1, 42.68], [0.19, 7.22, 42.49], [-1.3, 5.08, 42.65], [0.36, 0.87, 42.47], [6.9, 0.86, 41.36], [2.46, 7.14, 41.22], [5.42, 5.05, 41.15], [5.41, 8.16, 41.23], [-0.5, 6.08, 41.23], [-1.99, 7.11, 41.07], [6.23, 2.9, 39.84], [4.57, 7.15, 39.89], [0.14, 0.87, 39.79], [4.76, 0.81, 39.84], [5.41, 5.04, 38.64], [-1.97, 7.13, 38.51], [6.89, 0.86, 38.46], [6.89, 4.0, 38.48], [3.94, 6.09, 38.48], [2.46, 7.13, 38.32], [4.78, 7.11, 37.16], [0.14, 7.15, 37.16], [-1.34, 5.06, 37.07], [0.34, 0.84, 37.07], [6.89, 0.86, 35.9], [2.46, 7.13, 35.77], [5.41, 5.04, 35.72], [5.41, 8.18, 35.74], [-0.5, 6.09, 35.74], [-1.97, 7.13, 35.59], [6.26, 2.93, 34.42], [4.58, 7.15, 34.42], [0.14, 0.88, 34.33], [4.78, 0.84, 34.33], [5.41, 5.04, 33.16], [-1.97, 7.13, 33.03], [6.89, 0.86, 32.98], [6.89, 4.0, 33.0], [3.94, 6.09, 33.0], [2.46, 7.13, 32.85], [4.77, 7.08, 31.66], [0.12, 7.15, 31.72], [-1.33, 5.08, 31.64], [0.32, 0.84, 31.62], [6.86, 0.81, 30.47], [2.44, 7.09, 30.21], [5.42, 5.05, 30.26], [5.38, 8.19, 30.27], [-0.51, 6.09, 30.28], [-2.03, 7.16, 30.15], [6.34, 2.89, 29.03], [4.57, 7.18, 28.79], [0.08, 0.97, 28.88], [4.8, 0.81, 28.74], [5.61, 5.1, 27.44], [-2.03, 7.17, 27.61], [6.87, 0.74, 27.33], [7.04, 3.9, 27.73], [3.81, 5.99, 27.42], [-0.15, 3.41, 27.19], [-0.16, 6.96, 26.36], [0.19, 0.94, 26.29], [0.09, 6.86, 45.05], [3.0, 4.81, 45.03], [2.58, 1.02, 44.3], [3.96, 2.98, 44.09], [1.01, 5.08, 43.98], [0.88, 8.08, 43.92], [0.93, 1.78, 43.91], [-0.4, 3.09, 44.07], [1.79, 2.92, 42.68], [6.1, 3.04, 42.49], [4.61, 0.9, 42.65], [3.31, 5.05, 42.47], [0.98, 5.04, 41.36], [-0.5, 2.96, 41.22], [2.47, 0.87, 41.15], [2.45, 3.98, 41.23], [5.41, 1.9, 41.23], [3.92, 2.93, 41.07], [0.32, 7.08, 39.84], [1.62, 2.97, 39.89], [3.1, 5.05, 39.79], [-1.15, 4.99, 39.84], [2.46, 0.86, 38.64], [3.94, 2.95, 38.51], [0.98, 5.04, 38.46], [0.98, 8.18, 38.48], [0.98, 1.91, 38.48], [-0.5, 2.95, 38.32], [1.82, 2.93, 37.16], [6.05, 2.97, 37.16], [4.58, 0.88, 37.07], [3.3, 5.02, 37.07], [0.98, 5.04, 35.9], [-0.5, 2.95, 35.77], [2.46, 0.86, 35.72], [2.46, 4.0, 35.74], [5.41, 1.91, 35.74], [3.94, 2.95, 35.59], [0.35, 7.11, 34.42], [1.62, 2.97, 34.42], [3.1, 5.06, 34.33], [-1.13, 5.02, 34.33], [2.46, 0.86, 33.16], [3.94, 2.95, 33.03], [0.98, 5.04, 32.98], [0.98, 8.18, 33.0], [0.98, 1.91, 33.0], [-0.5, 2.95, 32.85], [1.82, 2.93, 31.69], [6.06, 2.96, 31.71], [4.56, 0.87, 31.59], [3.3, 4.99, 31.63], [1.0, 5.06, 30.47], [-0.44, 3.0, 30.36], [2.46, 0.88, 30.29], [2.48, 4.01, 30.24], [5.44, 1.87, 30.28], [3.98, 2.93, 30.14], [0.22, 7.25, 29.08], [1.7, 2.9, 28.98], [3.29, 5.05, 28.94], [-1.22, 5.05, 28.97], [2.54, 1.02, 27.46], [3.99, 2.95, 27.61], [1.04, 5.07, 25.82], [0.82, 7.96, 27.59], [0.91, 1.97, 27.63], [2.33, 7.09, 27.31], [6.24, 2.79, 26.49], [3.23, 4.66, 26.29]], "relaxed_positions_A": [[-1.24, 4.66, 6.79], [5.41, 4.82, 7.5], [4.1, 3.22, 7.75], [-0.74, 3.81, 8.06], [-0.19, 2.3, 7.93], [6.65, 3.7, 8.83], [0.67, 7.05, 8.41], [4.18, 0.7, 8.66], [4.49, 8.1, 8.9], [3.81, 2.23, 9.0], [0.28, 4.7, 9.01], [2.23, 2.37, 9.44], [0.36, 1.0, 9.45], [4.86, 5.55, 9.59], [2.39, 6.4, 9.43], [3.93, 6.91, 9.81], [-0.51, 7.37, 10.12], [4.6, 2.64, 10.39], [6.09, 4.13, 10.98], [1.61, 4.24, 10.69], [0.07, 2.56, 11.19], [3.82, 7.35, 11.37], [-0.73, 6.8, 11.64], [6.55, 6.5, 11.85], [0.09, 5.42, 11.88], [4.89, 0.67, 11.91], [6.56, 2.07, 12.18], [4.52, 4.6, 12.43], [-0.73, 2.07, 12.57], [-0.2, 7.9, 12.72], [-0.2, 0.61, 12.99], [4.91, 6.95, 13.2], [2.12, 4.02, 13.24], [3.86, 2.05, 13.27], [3.69, 3.66, 13.47], [2.76, 8.21, 13.78], [-0.57, 3.07, 13.86], [0.48, 4.92, 14.37], [1.96, 0.74, 14.37], [-2.05, 7.25, 14.89], [4.24, 4.03, 14.96], [2.22, 7.84, 15.28], [2.38, 6.23, 15.47], [0.64, 8.2, 15.5], [6.39, 2.77, 15.54], [-1.68, 4.79, 15.75], [1.28, 3.72, 16.02], [-2.22, 6.27, 16.18], [6.04, 0.36, 16.34], [5.08, 6.29, 16.61], [3.43, 4.86, 16.82], [1.6, 1.25, 16.86], [8.03, 2.23, 16.89], [0.74, 2.61, 17.09], [5.34, 3.25, 17.4], [-1.35, 6.75, 17.48], [3.0, 0.0, 17.99], [7.43, 0.0, 17.99], [3.08, 6.75, 18.51], [0.91, 3.25, 18.58], [5.17, 2.61, 18.9], [3.6, 2.23, 19.09], [6.04, 1.25, 19.12], [-1.0, 4.86, 19.16], [0.64, 6.29, 19.37], [1.58, 0.38, 19.6], [2.21, 6.27, 19.78], [5.76, 3.68, 19.95], [2.72, 4.78, 20.16], [1.95, 2.76, 20.44], [5.13, 8.31, 20.67], [-2.15, 6.26, 20.32], [-2.16, 7.84, 20.7], [-0.2, 4.19, 21.12], [2.41, 7.25, 21.11], [6.49, 0.95, 21.72], [4.84, 5.0, 21.47], [3.74, 3.16, 22.05], [-1.46, 8.04, 22.15], [-0.8, 3.85, 22.61], [-0.62, 2.21, 22.83], [6.44, 4.07, 22.69], [0.71, 7.01, 22.6], [4.06, 0.72, 22.81], [4.11, 8.31, 23.54], [3.57, 2.18, 23.36], [-0.08, 4.73, 23.76], [2.05, 2.25, 23.91], [0.52, 0.76, 24.08], [4.3, 5.64, 23.62], [2.08, 6.8, 24.33], [3.71, 6.96, 24.37], [4.56, 2.58, 24.56], [5.56, 4.35, 24.98], [4.47, 7.07, 25.84], [6.03, 2.67, 45.09], [0.08, 0.61, 45.07], [5.57, 5.18, 44.33], [-1.92, 7.15, 44.12], [6.95, 0.89, 44.01], [6.82, 3.88, 43.96], [3.92, 5.95, 43.95], [2.59, 7.26, 44.11], [4.78, 7.08, 42.72], [0.22, 7.21, 42.53], [-1.27, 5.06, 42.68], [0.39, 0.85, 42.5], [6.93, 0.85, 41.4], [2.49, 7.13, 41.25], [5.46, 5.04, 41.19], [5.44, 8.15, 41.27], [-0.47, 6.06, 41.26], [-1.96, 7.1, 41.1], [6.26, 2.88, 39.88], [4.6, 7.14, 39.93], [0.18, 0.86, 39.83], [4.79, 0.79, 39.88], [5.45, 5.02, 38.67], [-1.94, 7.12, 38.54], [6.92, 0.85, 38.49], [6.92, 3.98, 38.52], [3.97, 6.07, 38.52], [2.49, 7.12, 38.36], [4.81, 7.1, 37.19], [0.17, 7.13, 37.19], [-1.3, 5.04, 37.1], [0.38, 0.83, 37.1], [6.92, 0.84, 35.93], [2.49, 7.12, 35.8], [5.45, 5.03, 35.75], [5.45, 8.16, 35.78], [-0.46, 6.07, 35.78], [-1.94, 7.12, 35.62], [6.29, 2.92, 34.46], [4.61, 7.13, 34.45], [0.17, 0.86, 34.37], [4.81, 0.83, 34.36], [5.45, 5.02, 33.2], [-1.94, 7.12, 33.06], [6.92, 0.85, 33.02], [6.92, 3.98, 33.04], [3.97, 6.07, 33.04], [2.49, 7.12, 32.88], [4.8, 7.06, 31.67], [0.15, 7.14, 31.73], [-1.3, 5.06, 31.65], [0.36, 0.82, 31.63], [6.89, 0.79, 30.48], [2.47, 7.06, 30.24], [5.45, 5.03, 30.3], [5.41, 8.18, 30.28], [-0.48, 6.07, 30.29], [-2.0, 7.15, 30.13], [6.37, 2.87, 29.03], [4.59, 7.17, 28.78], [0.09, 0.95, 28.86], [4.85, 0.78, 28.72], [5.65, 5.11, 27.45], [-2.0, 7.16, 27.62], [6.9, 0.74, 27.34], [7.07, 3.89, 27.73], [3.86, 5.98, 27.43], [-0.12, 3.4, 27.18], [-0.12, 6.9, 26.38], [0.23, 0.96, 26.26], [0.12, 6.85, 45.09], [3.03, 4.79, 45.07], [2.61, 1.0, 44.33], [3.99, 2.97, 44.12], [1.04, 5.07, 44.01], [0.91, 8.06, 43.96], [0.96, 1.77, 43.95], [-0.37, 3.08, 44.11], [1.83, 2.9, 42.72], [6.14, 3.03, 42.53], [4.64, 0.88, 42.68], [3.35, 5.03, 42.5], [1.02, 5.03, 41.4], [-0.46, 2.95, 41.25], [2.5, 0.86, 41.19], [2.48, 3.97, 41.27], [5.44, 1.88, 41.26], [3.95, 2.92, 41.1], [0.35, 7.06, 39.88], [1.65, 2.96, 39.93], [3.13, 5.04, 39.83], [-1.12, 4.97, 39.88], [2.49, 0.84, 38.67], [3.97, 2.94, 38.54], [1.01, 5.03, 38.49], [1.01, 8.16, 38.52], [1.01, 1.89, 38.52], [-0.46, 2.94, 38.36], [1.86, 2.92, 37.19], [6.08, 2.95, 37.19], [4.61, 0.86, 37.1], [3.33, 5.01, 37.1], [1.01, 5.02, 35.93], [-0.46, 2.94, 35.8], [2.49, 0.85, 35.75], [2.49, 3.98, 35.78], [5.45, 1.89, 35.78], [3.97, 2.94, 35.62], [0.38, 7.1, 34.46], [1.65, 2.95, 34.45], [3.13, 5.04, 34.37], [-1.1, 5.01, 34.36], [2.49, 0.84, 33.2], [3.97, 2.94, 33.06], [1.01, 5.03, 33.02], [1.01, 8.16, 33.04], [1.01, 1.89, 33.04], [-0.46, 2.94, 32.88], [1.86, 2.91, 31.7], [6.1, 2.95, 31.72], [4.59, 0.85, 31.6], [3.33, 4.97, 31.64], [1.03, 5.04, 30.48], [-0.41, 2.99, 30.37], [2.49, 0.86, 30.33], [2.51, 3.99, 30.25], [5.48, 1.86, 30.3], [4.01, 2.9, 30.15], [0.26, 7.22, 29.09], [1.74, 2.88, 28.98], [3.31, 5.01, 28.91], [-1.2, 5.03, 28.98], [2.57, 0.99, 27.46], [4.01, 2.9, 27.68], [1.1, 5.07, 25.82], [0.86, 7.92, 27.59], [0.94, 1.96, 27.62], [2.37, 7.04, 27.27], [6.23, 2.8, 26.5], [3.41, 4.65, 26.19]], "largest_force_eV_per_A": 0.097}, "notes_on_the_results": {"warnings": ["Bi₄Si₃O₁₂'s bare levels, and so the dipole, are those of its partly filled plane, and may be far from a real surface's. So may the line-up, where the crystals hardly bond.", "In the slab of LaAlO₃, the elements' potentials have shifted from the bulk's by amounts that differ by 0.43 eV, and their mean places its edges.", "LaAlO₃'s bare levels, and so the dipole, are those of its partly filled plane, and may be far from a real surface's. So may the line-up, where the crystals hardly bond.", "The joined cell has rearranged, moving an atom of La in LaAlO₃ by 1.7 Å, and another search could end elsewhere.", "The crystals have begun to react or mix, and the values include that. These atoms have lost at least half of their shortest bonds to their own crystal, and are bonded to the other: 1 La of LaAlO₃ (from O to O).", "Alone, the slab of Bi₄Si₃O₁₂ has rearranged, moving an atom of O by 1.2 Å, much as in the joined cell. Its bare levels are that slab's, and the work is measured against it.", "The comparison with measurements had no search of the whole zone, and took every spin–orbit shift from r²SCAN, so it doesn't test how the edges of Bi₄Si₃O₁₂ and LaAlO₃ are found here."]}, "run_times": ["structure search with the learned potential PET-MAD and D3 (235 atoms): 1,384 s on 16 vCPUs (AMD EPYC).", "r²SCAN+rVV10 potentials and edges of a bulk crystal in our DFT code, 2 runs (10 to 38 atoms): 9 to 25 s each on 16 vCPUs (AMD EPYC, Intel Xeon).", "HSE06 band edges of a bulk crystal in our DFT code (38 atoms): 42 s on 60 vCPUs (AMD EPYC).", "HSE06 band edges of a bulk crystal in our DFT code (10 atoms): 6 s on 16 vCPUs (AMD EPYC).", "r²SCAN+rVV10 relaxation of a slab in our DFT code, 7 runs (95 to 235 atoms): 77 to 1,712 s each on 16 vCPUs (Intel Xeon).", "r²SCAN+rVV10 single point of a slab in our DFT code, 3 runs (235 atoms): 229 to 306 s each on 60 vCPUs (Intel Xeon).", "r²SCAN+rVV10 single point of a slab in our DFT code, 4 runs (95 to 140 atoms): 102 to 483 s each on 16 vCPUs (Intel Xeon).", "HSE06 band edges of Bi₄Si₃O₁₂, at listed points and over the zone, in our DFT code (38 atoms): 83 s on 16 vCPUs (Intel Xeon).", "HSE06 band edges of Bi₄Si₃O₁₂ over the zone, without and with spin–orbit coupling, each started from r²SCAN, in our DFT code (38 atoms): 3,776 s on 16 vCPUs (Intel Xeon).", "HSE06 band edges of LaAlO₃, at listed points and over the zone, in our DFT code (10 atoms): 15 s on 16 vCPUs (AMD EPYC)."]}